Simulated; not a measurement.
{"series": "Clusters of 3 atoms on monolayer MoTe₂", "what_changes": "the metal", "about": "These values are gathered from the members' own records, and the series may have further members that aren't given here. A pair of members is compared in the methods that have both. The methods disagree on it if two put it in opposite orders, each by more than any stated margin, and it's otherwise too close to tell if one is within that margin. Signs are counted likewise. A percentage is null where the mean size is within the margin. Agreement between methods doesn't show that they're right.", "quantities": [{"quantity": "heaped less flat, for the whole cluster (positive if flat is lower), in eV", "methods_and_checks": ["Slab DFT in our DFT code, on the lowest flat and heaped clusters that a search with learned potentials and DFT found. Each semilocal method relaxed those, and any hybrid's or VASP's values are single points. A positive binding is a gain. One that breaks or much stretches a bond of the slab counts as reacted, and is used only where no other was found, or where most clusters react. A cluster is heaped if an atom sits on top of others, or stands over 1.2 Å above one and clearly further from the slab, so an upright one counts. Any other is called flat, and can be tilted, puckered or even three-dimensional. Either may be a saddle. This method missed our own marks against measurements. In r²SCAN+rVV10, dimers' binding on metals had a median error of 47% (0.09 eV; always guessing the measured median gives 34%), too strong in 6 of 14, with the right sign in 10 of 11 changes over 0.1 eV. Lone atoms' binding, nearly all on metals, had a median error of 26% (0.53 eV; always guessing the measured median gives 15%), too strong in 21 of 26, with the right sign in 48 of 62 changes over 0.1 eV. Whether the flat cluster of six is the lower gave the observed wetting in 50 of 59 pairs, and wrongly said 'wets' in 9 and 'does not wet' in 0, while guessing that metals alone are wetted gets 50. No nitride, silica or passivated face was among these. The search can miss a form's lowest cluster, and the slab, its mesh or a sheet's cell can be too small. A search of twice the effort from another seed, on 25 random pairs whose surface mostly stays intact, ended over 0.1 eV lower for 8 of 129 structures and as much higher for 1 (by at most 1.2 eV, or 11% of that one's binding against free atoms). It found 6 forms that the first hadn't, and missed 3. With a denser mesh (and a metal one layer thicker) or a wider sheet, the binding per atom of 12 clusters of four against free atoms moved by at most 0.09 eV (2%). Heaped less flat moved by at most 0.11 eV (10% of its mean size), but for one case whose new search missed the lowest heap, by 2.0 eV."], "members": [{"member": "Al", "note": "Its own record lists doubts.", "r²SCAN+rVV10": 0.39, "PBEsol": 0.28, "rev-vdW-DF2": 0.34}, {"member": "Au", "r²SCAN+rVV10": -0.64, "PBEsol": -0.69}, {"member": "Bi", "note": "Its own record lists doubts.", "r²SCAN+rVV10": 1.09, "PBEsol": 1.04, "rev-vdW-DF2": 1.01}, {"member": "Cu", "r²SCAN+rVV10": -0.23, "PBEsol": -0.4, "rev-vdW-DF2": -0.28}, {"member": "Fe", "note": "Its flat form's atoms differ in height by 1.3 Å, so that form isn't a level layer. Its heaped form reaches 3.8 Å deeper than the flat one, into the surface or a hollow of it, and so isn't a mound on top. A reacted structure lies 3.6 eV lower in r²SCAN+rVV10. Its own record lists doubts.", "r²SCAN+rVV10": -1.11, "PBEsol": -1.52, "rev-vdW-DF2": -1.25}, {"member": "In", "note": "Its own record lists doubts.", "r²SCAN+rVV10": 0.4, "PBEsol": 0.42}, {"member": "Ir", "note": "Its flat form's atoms differ in height by 1.0 Å, so that form isn't a level layer. A reacted structure lies 3.8 eV lower in r²SCAN+rVV10. Its own record lists doubts.", "r²SCAN+rVV10": -0.26, "PBEsol": -0.11}, {"member": "Mg", "note": "Its heaped form is an upright chain, and not a compact mound. Its own record lists doubts.", "r²SCAN+rVV10": 1.0, "PBEsol": 1.16, "rev-vdW-DF2": 0.9}, {"member": "Mn", "note": "Its heaped form reaches 4.3 Å deeper than the flat one, into the surface or a hollow of it, and so isn't a mound on top. A reacted structure lies 3.6 eV lower in r²SCAN+rVV10. Its own record lists doubts.", "r²SCAN+rVV10": 0.61, "PBEsol": -1.55, "rev-vdW-DF2": -1.39}, {"member": "Mo", "note": "Its flat form's atoms differ in height by 1.1 Å, so that form isn't a level layer. A reacted structure lies 8.0 eV lower in r²SCAN+rVV10. Its own record lists doubts.", "r²SCAN+rVV10": 0.22, "PBEsol": 0.27, "rev-vdW-DF2": 0.12}, {"member": "Nb", "note": "Its own record lists doubts.", "r²SCAN+rVV10": 0.9, "PBEsol": 1.07, "rev-vdW-DF2": 0.85}, {"member": "Ni", "note": "Its flat form's atoms differ in height by 1.6 Å, so that form isn't a level layer. Its heaped form reaches 1.8 Å deeper than the flat one, into the surface or a hollow of it, and so isn't a mound on top. A reacted structure lies 0.5 eV lower in r²SCAN+rVV10. Its own record lists doubts.", "r²SCAN+rVV10": 0.77}, {"member": "Pt", "note": "Its own record lists doubts.", "r²SCAN+rVV10": 0.05, "PBEsol": 0.2, "rev-vdW-DF2": 0.01}, {"member": "Re", "note": "Its flat form's atoms differ in height by 1.4 Å, so that form isn't a level layer. A reacted structure lies 7.5 eV lower in r²SCAN+rVV10. Its own record lists doubts.", "r²SCAN+rVV10": -0.26}, {"member": "Ru", "note": "Its flat form's atoms differ in height by 0.9 Å, so that form isn't a level layer. A reacted structure lies 6.3 eV lower in r²SCAN+rVV10. Its own record lists doubts.", "r²SCAN+rVV10": -0.02, "PBEsol": -0.06, "rev-vdW-DF2": -0.04}, {"member": "Sb", "r²SCAN+rVV10": 0.29}, {"member": "Sn", "note": "In PBEsol its lone adatom is another, from a wider search. Its own record lists doubts.", "r²SCAN+rVV10": 0.34, "PBEsol": 0.2, "rev-vdW-DF2": 0.21}, {"member": "Ta", "note": "A reacted structure lies 6.5 eV lower in r²SCAN+rVV10. Its own record lists doubts.", "r²SCAN+rVV10": 0.99, "PBEsol": 1.02, "rev-vdW-DF2": 0.77}, {"member": "Ti", "note": "Its own record lists doubts.", "r²SCAN+rVV10": 1.45}, {"member": "W", "note": "Its flat form's atoms differ in height by 1.0 Å, so that form isn't a level layer. A reacted structure lies 8.5 eV lower in r²SCAN+rVV10. Its own record lists doubts.", "r²SCAN+rVV10": 0.22, "PBEsol": 0.12, "rev-vdW-DF2": 0.08}], "agreement": {"margin": 0.05, "all methods": {"on_each_member's_sign": {"agree": 13, "disagree": 1, "too_close_to_tell": 2}, "on_each_pair's_order": {"agree": 93, "disagree": 15, "too_close_to_tell": 12}}, "PBEsol against r²SCAN+rVV10": {"on_each_member's_sign": {"agree": 13, "disagree": 1, "too_close_to_tell": 2}, "on_each_pair's_order": {"agree": 95, "disagree": 13, "too_close_to_tell": 12}, "mean_difference": -0.156, "mean_absolute_difference_as_percent_of_the_mean_size": 46.8, "mean_absolute_difference_in_changes_between_members_as_percent_of_their_mean_size": 59.4}, "rev-vdW-DF2 against r²SCAN+rVV10": {"on_each_member's_sign": {"agree": 10, "disagree": 1, "too_close_to_tell": 2}, "on_each_pair's_order": {"agree": 64, "disagree": 9, "too_close_to_tell": 5}, "mean_difference": -0.24, "mean_absolute_difference_as_percent_of_the_mean_size": 43.5, "mean_absolute_difference_in_changes_between_members_as_percent_of_their_mean_size": 50.5}}}, {"quantity": "binding per atom, against lone adatoms, in eV", "methods_and_checks": ["Slab DFT in our DFT code, on the lowest flat and heaped clusters that a search with learned potentials and DFT found. Each semilocal method relaxed those, and any hybrid's or VASP's values are single points. A positive binding is a gain. One that breaks or much stretches a bond of the slab counts as reacted, and is used only where no other was found, or where most clusters react. A cluster is heaped if an atom sits on top of others, or stands over 1.2 Å above one and clearly further from the slab, so an upright one counts. Any other is called flat, and can be tilted, puckered or even three-dimensional. Either may be a saddle. This method missed our own marks against measurements. In r²SCAN+rVV10, dimers' binding on metals had a median error of 47% (0.09 eV; always guessing the measured median gives 34%), too strong in 6 of 14, with the right sign in 10 of 11 changes over 0.1 eV. Lone atoms' binding, nearly all on metals, had a median error of 26% (0.53 eV; always guessing the measured median gives 15%), too strong in 21 of 26, with the right sign in 48 of 62 changes over 0.1 eV. Whether the flat cluster of six is the lower gave the observed wetting in 50 of 59 pairs, and wrongly said 'wets' in 9 and 'does not wet' in 0, while guessing that metals alone are wetted gets 50. No nitride, silica or passivated face was among these. The search can miss a form's lowest cluster, and the slab, its mesh or a sheet's cell can be too small. A search of twice the effort from another seed, on 25 random pairs whose surface mostly stays intact, ended over 0.1 eV lower for 8 of 129 structures and as much higher for 1 (by at most 1.2 eV, or 11% of that one's binding against free atoms). It found 6 forms that the first hadn't, and missed 3. With a denser mesh (and a metal one layer thicker) or a wider sheet, the binding per atom of 12 clusters of four against free atoms moved by at most 0.09 eV (2%). Heaped less flat moved by at most 0.11 eV (10% of its mean size), but for one case whose new search missed the lowest heap, by 2.0 eV."], "members": [{"member": "Al", "note": "Its own record lists doubts.", "r²SCAN+rVV10": 0.45, "PBEsol": 0.43, "rev-vdW-DF2": 0.42}, {"member": "Au", "r²SCAN+rVV10": 0.79, "PBEsol": 0.73, "rev-vdW-DF2": 0.71}, {"member": "Bi", "note": "Its own record lists doubts.", "r²SCAN+rVV10": 1.36, "PBEsol": 1.61, "rev-vdW-DF2": 1.55}, {"member": "Cu", "r²SCAN+rVV10": 0.48, "PBEsol": 0.52, "rev-vdW-DF2": 0.58}, {"member": "Fe", "note": "In r²SCAN+rVV10 the lone adatom has sunk into the surface, while 1 of the 3 atoms of the cluster that the energies use lies over 1.5 Å higher. So its bindings against lone adatoms include the cost of bringing those up, and don't say how atoms bind when they meet on top of the surface. Its flat form's atoms differ in height by 1.3 Å, so that form isn't a level layer. Its heaped form reaches 3.8 Å deeper than the flat one, into the surface or a hollow of it, and so isn't a mound on top. A reacted structure lies 3.6 eV lower in r²SCAN+rVV10. Its own record lists doubts.", "r²SCAN+rVV10": -0.86, "PBEsol": -0.79, "rev-vdW-DF2": -0.76}, {"member": "In", "note": "Its own record lists doubts.", "r²SCAN+rVV10": 0.25, "PBEsol": 0.35, "rev-vdW-DF2": 0.31}, {"member": "Ir", "note": "Its flat form's atoms differ in height by 1.0 Å, so that form isn't a level layer. A reacted structure lies 3.8 eV lower in r²SCAN+rVV10. Its own record lists doubts.", "r²SCAN+rVV10": 0.85, "PBEsol": 0.81, "rev-vdW-DF2": 0.85}, {"member": "Mg", "note": "Its heaped form is an upright chain, and not a compact mound. Its own record lists doubts.", "r²SCAN+rVV10": 0.37, "PBEsol": 0.37, "rev-vdW-DF2": 0.25}, {"member": "Mn", "note": "In r²SCAN+rVV10 the lone adatom has sunk into the surface, while 3 of the 3 atoms of the cluster that the energies use lie over 1.5 Å higher. So its bindings against lone adatoms include the cost of bringing those up, and don't say how atoms bind when they meet on top of the surface. Its heaped form reaches 4.3 Å deeper than the flat one, into the surface or a hollow of it, and so isn't a mound on top. A reacted structure lies 3.6 eV lower in r²SCAN+rVV10. Its own record lists doubts.", "r²SCAN+rVV10": -1.0, "PBEsol": -1.05, "rev-vdW-DF2": -1.03}, {"member": "Mo", "note": "In r²SCAN+rVV10 the lone adatom has sunk into the surface, while 3 of the 3 atoms of the cluster that the energies use lie over 1.5 Å higher. So its bindings against lone adatoms include the cost of bringing those up, and don't say how atoms bind when they meet on top of the surface. Its flat form's atoms differ in height by 1.1 Å, so that form isn't a level layer. A reacted structure lies 8.0 eV lower in r²SCAN+rVV10. Its own record lists doubts.", "r²SCAN+rVV10": -0.85, "PBEsol": -0.56, "rev-vdW-DF2": -0.66}, {"member": "Nb", "note": "Its own record lists doubts.", "r²SCAN+rVV10": 1.45}, {"member": "Ni", "note": "In r²SCAN+rVV10 the lone adatom has sunk into the surface, while 1 of the 3 atoms of the cluster that the energies use lies over 1.5 Å higher. So its bindings against lone adatoms include the cost of bringing those up, and don't say how atoms bind when they meet on top of the surface. Its flat form's atoms differ in height by 1.6 Å, so that form isn't a level layer. Its heaped form reaches 1.8 Å deeper than the flat one, into the surface or a hollow of it, and so isn't a mound on top. A reacted structure lies 0.5 eV lower in r²SCAN+rVV10. Its own record lists doubts.", "r²SCAN+rVV10": -0.2}, {"member": "Pd", "note": "A reacted structure lies 0.5 eV lower in r²SCAN+rVV10. Its own record lists doubts.", "r²SCAN+rVV10": 0.11, "PBEsol": 0.13, "rev-vdW-DF2": 0.14}, {"member": "Pt", "note": "Its own record lists doubts.", "r²SCAN+rVV10": 0.25, "PBEsol": 0.31, "rev-vdW-DF2": 0.29}, {"member": "Re", "note": "In r²SCAN+rVV10 the lone adatom has sunk into the surface, while 3 of the 3 atoms of the cluster that the energies use lie over 1.5 Å higher. So its bindings against lone adatoms include the cost of bringing those up, and don't say how atoms bind when they meet on top of the surface. Its flat form's atoms differ in height by 1.4 Å, so that form isn't a level layer. A reacted structure lies 7.5 eV lower in r²SCAN+rVV10. Its own record lists doubts.", "r²SCAN+rVV10": -1.26, "PBEsol": -0.83, "rev-vdW-DF2": -0.88}, {"member": "Rh", "note": "A reacted structure lies 2.3 eV lower in r²SCAN+rVV10. Its own record lists doubts.", "r²SCAN+rVV10": 0.38, "PBEsol": 0.39, "rev-vdW-DF2": 0.42}, {"member": "Ru", "note": "In r²SCAN+rVV10 the lone adatom has sunk into the surface, while 3 of the 3 atoms of the cluster that the energies use lie over 1.5 Å higher. So its bindings against lone adatoms include the cost of bringing those up, and don't say how atoms bind when they meet on top of the surface. Its flat form's atoms differ in height by 0.9 Å, so that form isn't a level layer. A reacted structure lies 6.3 eV lower in r²SCAN+rVV10. Its own record lists doubts.", "r²SCAN+rVV10": -0.74, "PBEsol": -0.65, "rev-vdW-DF2": -0.7}, {"member": "Sb", "r²SCAN+rVV10": 1.56, "PBEsol": 1.64, "rev-vdW-DF2": 1.57}, {"member": "Sn", "note": "In PBEsol its lone adatom is another, from a wider search. Its own record lists doubts.", "r²SCAN+rVV10": 1.15, "PBEsol": 1.26, "rev-vdW-DF2": 1.18}, {"member": "Ta", "note": "A reacted structure lies 6.5 eV lower in r²SCAN+rVV10. Its own record lists doubts.", "r²SCAN+rVV10": 2.03}, {"member": "Ti", "note": "Its own record lists doubts.", "r²SCAN+rVV10": 0.83}, {"member": "W", "note": "In r²SCAN+rVV10 the lone adatom has sunk into the surface, while 3 of the 3 atoms of the cluster that the energies use lie over 1.5 Å higher. So its bindings against lone adatoms include the cost of bringing those up, and don't say how atoms bind when they meet on top of the surface. Its flat form's atoms differ in height by 1.0 Å, so that form isn't a level layer. A reacted structure lies 8.5 eV lower in r²SCAN+rVV10. Its own record lists doubts.", "r²SCAN+rVV10": -1.23, "PBEsol": -0.82, "rev-vdW-DF2": -0.89}, {"member": "Zn", "r²SCAN+rVV10": 0.28, "PBEsol": 0.29, "rev-vdW-DF2": 0.14}]}, {"quantity": "energy per atom over the bulk metal, in eV", "methods_and_checks": ["Slab DFT in our DFT code, on the lowest flat and heaped clusters that a search with learned potentials and DFT found. Each semilocal method relaxed those, and any hybrid's or VASP's values are single points. A positive binding is a gain. One that breaks or much stretches a bond of the slab counts as reacted, and is used only where no other was found, or where most clusters react. A cluster is heaped if an atom sits on top of others, or stands over 1.2 Å above one and clearly further from the slab, so an upright one counts. Any other is called flat, and can be tilted, puckered or even three-dimensional. Either may be a saddle. This method missed our own marks against measurements. In r²SCAN+rVV10, dimers' binding on metals had a median error of 47% (0.09 eV; always guessing the measured median gives 34%), too strong in 6 of 14, with the right sign in 10 of 11 changes over 0.1 eV. Lone atoms' binding, nearly all on metals, had a median error of 26% (0.53 eV; always guessing the measured median gives 15%), too strong in 21 of 26, with the right sign in 48 of 62 changes over 0.1 eV. Whether the flat cluster of six is the lower gave the observed wetting in 50 of 59 pairs, and wrongly said 'wets' in 9 and 'does not wet' in 0, while guessing that metals alone are wetted gets 50. No nitride, silica or passivated face was among these. The search can miss a form's lowest cluster, and the slab, its mesh or a sheet's cell can be too small. A search of twice the effort from another seed, on 25 random pairs whose surface mostly stays intact, ended over 0.1 eV lower for 8 of 129 structures and as much higher for 1 (by at most 1.2 eV, or 11% of that one's binding against free atoms). It found 6 forms that the first hadn't, and missed 3. With a denser mesh (and a metal one layer thicker) or a wider sheet, the binding per atom of 12 clusters of four against free atoms moved by at most 0.09 eV (2%). Heaped less flat moved by at most 0.11 eV (10% of its mean size), but for one case whose new search missed the lowest heap, by 2.0 eV."], "members": [{"member": "Al", "note": "Its own record lists doubts.", "r²SCAN+rVV10": 1.85, "PBEsol": 1.81, "rev-vdW-DF2": 1.6}, {"member": "Au", "r²SCAN+rVV10": 1.64, "PBEsol": 1.52, "rev-vdW-DF2": 1.39}, {"member": "Cu", "r²SCAN+rVV10": 1.9, "PBEsol": 1.81, "rev-vdW-DF2": 1.66}, {"member": "Fe", "note": "Its flat form's atoms differ in height by 1.3 Å, so that form isn't a level layer. Its heaped form reaches 3.8 Å deeper than the flat one, into the surface or a hollow of it, and so isn't a mound on top. A reacted structure lies 3.6 eV lower in r²SCAN+rVV10. Its own record lists doubts.", "r²SCAN+rVV10": 2.29, "PBEsol": 2.13, "rev-vdW-DF2": 2.08}, {"member": "Ir", "note": "Its flat form's atoms differ in height by 1.0 Å, so that form isn't a level layer. A reacted structure lies 3.8 eV lower in r²SCAN+rVV10. Its own record lists doubts.", "r²SCAN+rVV10": 3.29, "PBEsol": 3.3, "rev-vdW-DF2": 3.2}, {"member": "Mg", "note": "Its heaped form is an upright chain, and not a compact mound. Its own record lists doubts.", "r²SCAN+rVV10": 1.1, "PBEsol": 0.96, "rev-vdW-DF2": 0.83}, {"member": "Mo", "note": "Its flat form's atoms differ in height by 1.1 Å, so that form isn't a level layer. A reacted structure lies 8.0 eV lower in r²SCAN+rVV10. Its own record lists doubts.", "r²SCAN+rVV10": 3.6, "PBEsol": 3.57, "rev-vdW-DF2": 3.47}, {"member": "Nb", "note": "Its own record lists doubts.", "r²SCAN+rVV10": 3.16, "PBEsol": 3.11, "rev-vdW-DF2": 3.09}, {"member": "Ni", "note": "Its flat form's atoms differ in height by 1.6 Å, so that form isn't a level layer. Its heaped form reaches 1.8 Å deeper than the flat one, into the surface or a hollow of it, and so isn't a mound on top. A reacted structure lies 0.5 eV lower in r²SCAN+rVV10. Its own record lists doubts.", "r²SCAN+rVV10": 1.11}, {"member": "Pd", "note": "A reacted structure lies 0.5 eV lower in r²SCAN+rVV10. Its own record lists doubts.", "r²SCAN+rVV10": 1.46, "PBEsol": 1.36, "rev-vdW-DF2": 1.37}, {"member": "Pt", "note": "Its own record lists doubts.", "r²SCAN+rVV10": 2.24, "PBEsol": 2.11, "rev-vdW-DF2": 2.1}, {"member": "Re", "note": "Its flat form's atoms differ in height by 1.4 Å, so that form isn't a level layer. A reacted structure lies 7.5 eV lower in r²SCAN+rVV10. Its own record lists doubts.", "r²SCAN+rVV10": 4.44, "PBEsol": 4.33, "rev-vdW-DF2": 4.21}, {"member": "Rh", "note": "A reacted structure lies 2.3 eV lower in r²SCAN+rVV10. Its own record lists doubts.", "r²SCAN+rVV10": 2.34, "PBEsol": 2.35, "rev-vdW-DF2": 2.32}, {"member": "Ru", "note": "Its flat form's atoms differ in height by 0.9 Å, so that form isn't a level layer. A reacted structure lies 6.3 eV lower in r²SCAN+rVV10. Its own record lists doubts.", "r²SCAN+rVV10": 3.28, "PBEsol": 3.37, "rev-vdW-DF2": 3.31}, {"member": "Ta", "note": "A reacted structure lies 6.5 eV lower in r²SCAN+rVV10. Its own record lists doubts.", "r²SCAN+rVV10": 3.83, "PBEsol": 3.71, "rev-vdW-DF2": 3.67}, {"member": "Ti", "note": "Its own record lists doubts.", "r²SCAN+rVV10": 2.23, "PBEsol": 2.14, "rev-vdW-DF2": 2.15}, {"member": "W", "note": "Its flat form's atoms differ in height by 1.0 Å, so that form isn't a level layer. A reacted structure lies 8.5 eV lower in r²SCAN+rVV10. Its own record lists doubts.", "r²SCAN+rVV10": 4.6, "PBEsol": 4.43, "rev-vdW-DF2": 4.28}, {"member": "Zn", "r²SCAN+rVV10": 1.19, "PBEsol": 1.09, "rev-vdW-DF2": 0.81}], "agreement": {"margin": 0.04, "all methods": {"on_each_member's_sign": {"agree": 17, "disagree": 0}, "on_each_pair's_order": {"agree": 129, "disagree": 1, "too_close_to_tell": 6}}, "PBEsol against r²SCAN+rVV10": {"on_each_member's_sign": {"agree": 17, "disagree": 0}, "on_each_pair's_order": {"agree": 131, "disagree": 0, "too_close_to_tell": 5}, "mean_difference": -0.0788, "mean_absolute_difference_as_percent_of_the_mean_size": 3.5, "mean_absolute_difference_in_changes_between_members_as_percent_of_their_mean_size": 6.1}, "rev-vdW-DF2 against r²SCAN+rVV10": {"on_each_member's_sign": {"agree": 17, "disagree": 0}, "on_each_pair's_order": {"agree": 130, "disagree": 1, "too_close_to_tell": 5}, "mean_difference": -0.171, "mean_absolute_difference_as_percent_of_the_mean_size": 6.7, "mean_absolute_difference_in_changes_between_members_as_percent_of_their_mean_size": 10.1}}}]}